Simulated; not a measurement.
{"title": "N dissolved in CoSi, between its sites and at its vacancies", "series": ["Light impurities in CoSi, at Co vacancies", "Light impurities in CoSi, at Si vacancies", "Light impurities in CoSi, between the sites", "N in silicides, at vacancies", "N in silicides, between the sites"], "method": "Plane-wave PAW DFT in VASP 6.6.1, in a neutral periodic cell of the ideal crystal, of fixed size, with no spin–orbit coupling. The supercells have no spin, though PBEsol tested the guest's main structures for a moment. The learned potentials PET-OMat-S 1.0 and PET-MAD-S 1.6 proposed structures and shaped the optimiser's steps, and give none of the values. r²SCAN relaxed them with quicker settings: a coarse 2×2×2 k-mesh, a smearing of 0.2 eV, a cutoff of 400 eV, and softer PAW datasets, some with fewer semicore shells. Those also gave the guest's force constants, by central differences with the host held still. Its final energies are single points at 500 eV, with the recommended or harder datasets, on a 5×5×5 mesh in the coarse mesh's density (Harris's energy), extrapolated from a smearing of 0.1 eV to none. For those each structure was given any symmetry that it had within 0.1 Å, and stretched to those datasets' lattice, which was relaxed at 800 eV. r²SCAN+rVV10, PBEsol and RPBE gave single points at those structures on the coarse mesh, stretched to each one's own lattice (for r²SCAN+rVV10 only to first order, by the pressure), and take r²SCAN's correction for the mesh and its force constants. Each relaxed its own gases and elements.", "search": "Each potential relaxed the guest from starts all over the crystal and within 2.8 Å of each vacancy, and shook the lowest forms. Forms with a neighbour of another element in the vacancy, and the guest at that neighbour's site, were also sought. r²SCAN screened the unlike low ones by single points, and relaxed the likeliest. A lower form can be missed, and the guest meets no other defect or guest. Twenty random cases were searched again, harder and from another seed but with the same potentials. They gave no lower interstitial, and one trap that was 0.04 eV lower. ", "definitions": "A solution energy is that of putting one guest atom in the crystal, in the lowest form found, and is positive where that costs energy. It's static unless it has the zero-point energies, of the guest and the gas alone. At a vacancy the guest may take the empty site or lie beside it, and the removed atom joins its own pure element (hexagonal close-packed Co; diamond-cubic Si), so those energies are lower in a crystal that is poor in that element, and the sites are not for one equilibrium. A binding energy is that gained when an interstitial guest meets a vacancy that is already there. A solubility is the guests per host atom in equilibrium with 1 bar of each named gas, for an ideal gas and guests that don't meet. Above about −2 it only says how far the guest's activity must fall for the solution to be dilute, and any compound that the guest forms with the host would cap it. Values at a temperature count the guest's own harmonic vibrations and its equivalent places, but not the host's vibrations, expansion, melting or changes of phase, which can be worth a decade or two. A relaxation volume is the defect's swelling of the crystal at a fixed shape: the rise in the cell's pressure times its volume, over the bulk modulus for an even scaling of the perfect crystal. A free crystal's can differ much where the crystal is anisotropic or its atoms shift under pressure, and a small one even in sign. The strain energy is roughly what the even swelling would release, and hasn't been taken off.", "known_errors": "We found no sound measurement for this sort of guest and host, so these values are unchecked. In tests, a still finer mesh moved solution and binding energies by up to 0.07 eV (6%) in eight cases, harder datasets at 600 eV by up to 0.04 eV (1%) in six, and a self-consistent density moved five solution energies by up to 0.03 eV (1%). Seventeen metals' vacancies were within 3% of a second program's. The fine mesh's own correction can be 0.6 eV (20 to 60%), so the other methods, which borrow it, aren't wholly independent. The cell's size wasn't tested. Relaxation volumes come from the coarse mesh, and were up to 12% off for five interstitials, and probably about 20% for copper's vacancy, though one doubtful test gave 50%.", "host": {"name": "CoSi", "structure": "FeSi type", "space_group": "P2_13 (198)", "r²SCAN lattice constants, Å": [4.384, 4.384, 4.384], "r²SCAN bulk modulus, under a uniform stretch with no relaxation, GPa": 252, "supercell": "128 sites, about 12 Å or more from their images", "formation energy, eV per atom": {"r²SCAN": -0.51, "r²SCAN+rVV10": -0.53, "PBEsol": -0.74, "RPBE": -0.56}, "r²SCAN mean Bader charges, e": {"Co": -0.54, "Si": 0.54}}, "forms": {"as an interstitial": {"solution energy, eV": {"from N₂ gas": {"static": {"r²SCAN": 2.91, "r²SCAN+rVV10": 2.83, "PBEsol": 2.72, "RPBE": 3.1}, "with zero-point energies": {"r²SCAN": 2.96, "r²SCAN+rVV10": 2.87, "PBEsol": 2.77, "RPBE": 3.15}}, "from NH₃, leaving H₂": {"static": {"r²SCAN": 3.91, "r²SCAN+rVV10": 3.82, "PBEsol": 3.95, "RPBE": 3.92}, "with zero-point energies": {"r²SCAN": 3.51, "r²SCAN+rVV10": 3.43, "PBEsol": 3.56, "RPBE": 3.54}}}, "agreement": "r²SCAN, r²SCAN+rVV10, PBEsol and RPBE put the static solution energy from N₂ gas from 2.72 to 3.10 eV, a spread of 13% of r²SCAN's value.", "log₁₀ of the solubility in this form": {"under N₂": {"100 °C": {"r²SCAN": -44.1, "r²SCAN+rVV10": -42.9, "PBEsol": -41.5, "RPBE": -46.6}, "400 °C": {"r²SCAN": -26.5, "r²SCAN+rVV10": -25.8, "PBEsol": -25.0, "RPBE": -27.9}, "800 °C": {"r²SCAN": -18.2, "r²SCAN+rVV10": -17.8, "PBEsol": -17.3, "RPBE": -19.1}}, "under NH₃ and H₂": {"100 °C": {"r²SCAN": -47.4, "r²SCAN+rVV10": -46.3, "PBEsol": -48.0, "RPBE": -47.7}, "400 °C": {"r²SCAN": -25.7, "r²SCAN+rVV10": -25.1, "PBEsol": -26.1, "RPBE": -25.9}, "800 °C": {"r²SCAN": -15.5, "r²SCAN+rVV10": -15.1, "PBEsol": -15.7, "RPBE": -15.6}}}, "r²SCAN's lowest form": {"form": "The guest lies 1.31 Å from the nearest site, which is one of Si.", "guest's nearest atoms' distances, Å": {"Si": [1.69, 1.7], "Co": [1.81, 1.98, 2.07]}, "guest's Bader charge, e": -1.92, "guest's Bader volume, Å³": 9.3, "quanta of the guest's vibrations, meV": [51, 85, 115], "relaxation volume, Å³": 10.3, "strain energy of the fixed cell, eV": 0.06, "atoms around the guest (x y z from it, Å)": "Si 1.02 -0.84 1.06; Si -0.12 0.90 -1.44; Co -1.67 -0.70 0.01; Co -0.15 1.70 1.00; Co 0.73 -1.49 -1.24; Si 2.16 1.61 0.09; Si -2.33 1.61 0.09; Co -0.16 -2.79 0.95; Si -1.53 -1.46 -2.16; Si -1.50 -1.45 2.27; Co 3.03 -0.58 0.05; Co 2.06 0.73 -2.17; Co 2.10 0.73 2.26; Si -0.09 0.76 3.10; Co -2.32 0.73 -2.13; Co 0.79 2.93 -1.24; Co -2.34 0.71 2.22"}}, "at the Co vacancy": {"lone vacancy's formation energy, eV": {"r²SCAN": 1.25, "r²SCAN+rVV10": 1.32, "PBEsol": 1.63, "RPBE": 1.38}, "solution energy, with the making of the vacancy, eV": {"from N₂ gas": {"static": {"r²SCAN": 3.43, "r²SCAN+rVV10": 3.36, "PBEsol": 3.51, "RPBE": 3.74}, "with zero-point energies": {"r²SCAN": 3.46, "r²SCAN+rVV10": 3.39, "PBEsol": 3.54, "RPBE": 3.77}}, "from NH₃, leaving H₂": {"static": {"r²SCAN": 4.42, "r²SCAN+rVV10": 4.36, "PBEsol": 4.74, "RPBE": 4.56}, "with zero-point energies": {"r²SCAN": 4.01, "r²SCAN+rVV10": 3.94, "PBEsol": 4.34, "RPBE": 4.16}}}, "binding energy, eV": {"static": {"r²SCAN": 0.74, "r²SCAN+rVV10": 0.79, "PBEsol": 0.83, "RPBE": 0.73}, "with zero-point energies": {"r²SCAN": 0.76, "r²SCAN+rVV10": 0.81, "PBEsol": 0.85, "RPBE": 0.75}}, "agreement": "r²SCAN, r²SCAN+rVV10, PBEsol and RPBE put the static binding energy from 0.73 to 0.83 eV, a spread of 14% of r²SCAN's value.", "log₁₀ of the vacancies per host atom that would trap half of the guests": {"100 °C": {"r²SCAN": -10.6, "r²SCAN+rVV10": -11.2, "PBEsol": -11.8, "RPBE": -10.5}, "400 °C": {"r²SCAN": -6.0, "r²SCAN+rVV10": -6.4, "PBEsol": -6.7, "RPBE": -6.0}, "800 °C": {"r²SCAN": -3.9, "r²SCAN+rVV10": -4.2, "PBEsol": -4.4, "RPBE": -3.9}}, "in r²SCAN": {"form": "The guest lies 1.09 Å from the nearest site, which is one of Co. Site with no atom of its own within 0.7 Å: Co (1.1 Å from the guest).", "guest's nearest atoms' distances, Å": {"Si": [1.74, 1.82, 1.87], "Co": [1.94]}, "guest's Bader charge, e": -2.11, "guest's Bader volume, Å³": 11.1, "quanta of the guest's vibrations, meV": [63, 70, 81], "relaxation volume, Å³": 2.8, "strain energy of the fixed cell, eV": 0.0}}, "at the Si vacancy": {"lone vacancy's formation energy, eV": {"r²SCAN+rVV10": 2.9, "PBEsol": 3.14, "RPBE": 2.51}, "solution energy, with the making of the vacancy, eV": {"from N₂ gas": {"static": {"r²SCAN": 3.95, "r²SCAN+rVV10": 3.92, "PBEsol": 3.86, "RPBE": 3.97}, "with zero-point energies": {"r²SCAN": 3.96, "r²SCAN+rVV10": 3.92, "PBEsol": 3.87, "RPBE": 3.99}}, "from NH₃, leaving H₂": {"static": {"r²SCAN": 4.94, "r²SCAN+rVV10": 4.91, "PBEsol": 5.09, "RPBE": 4.79}, "with zero-point energies": {"r²SCAN": 4.51, "r²SCAN+rVV10": 4.48, "PBEsol": 4.66, "RPBE": 4.38}}}, "binding energy, eV": {"static": {"r²SCAN+rVV10": 1.81, "PBEsol": 2.0, "RPBE": 1.63}, "with zero-point energies": {"r²SCAN": 1.75, "r²SCAN+rVV10": 1.85, "PBEsol": 2.04, "RPBE": 1.67}}, "log₁₀ of the vacancies per host atom that would trap half of the guests": {"100 °C": {"r²SCAN": -23.5, "r²SCAN+rVV10": -24.9, "PBEsol": -27.5, "RPBE": -22.5}, "400 °C": {"r²SCAN": -13.1, "r²SCAN+rVV10": -13.8, "PBEsol": -15.3, "RPBE": -12.5}, "800 °C": {"r²SCAN": -8.3, "r²SCAN+rVV10": -8.8, "PBEsol": -9.7, "RPBE": -7.9}}, "in r²SCAN": {"form": "The guest is on a site of Si, 0.58 Å from its centre.", "guest's nearest atoms' distances, Å": {"Co": [1.85, 1.85, 1.85]}, "guest's Bader charge, e": -0.86, "guest's Bader volume, Å³": 9.1, "quanta of the guest's vibrations, meV": [53, 53, 65], "relaxation volume, Å³": 0.9, "strain energy of the fixed cell, eV": 0.0, "atoms around the guest (x y z from it, Å)": "Co 0.55 -1.73 -0.34; Co -0.34 -0.55 1.73; Co 1.73 0.34 0.55; Si 0.49 1.76 1.86; Si -1.76 -1.86 0.49; Si 1.86 -0.49 -1.76; Co -2.64 0.39 0.54; Co 0.54 2.64 -0.39; Co -0.39 -0.54 -2.64; Co -1.68 1.68 -1.68; Si -1.67 2.48 0.45; Si -2.48 -0.45 -1.67; Si 0.45 1.67 -2.48; Si 2.71 -1.89 0.49; Si 1.89 -0.49 2.71; Si 0.49 -2.71 1.89"}}}, "run_times": ["a perfect crystal, relaxed in r²SCAN in VASP, 4 runs (2 to 8 atoms): 74 to 259 s each on 32 vCPUs (AMD EPYC, Intel Xeon).", "a perfect crystal, relaxed in PBEsol in VASP, 3 runs (2 to 8 atoms): 35 to 140 s each on 32 vCPUs (AMD EPYC, Intel Xeon).", "a perfect crystal, relaxed in RPBE in VASP, 3 runs (2 to 8 atoms): 33 to 172 s each on 32 vCPUs (AMD EPYC, Intel Xeon).", "a perfect crystal, relaxed in r²SCAN+rVV10 in VASP, 3 runs (2 to 8 atoms): 77 to 322 s each on 32 vCPUs (AMD EPYC, Intel Xeon).", "a reference gas, relaxed in r²SCAN in VASP, with its vibrations, 3 runs (2 to 4 atoms): 197 to 542 s each on 16 vCPUs (AMD EPYC).", "a reference gas, relaxed in PBEsol in VASP, with its vibrations, 3 runs (2 to 4 atoms): 131 to 211 s each on 16 vCPUs (AMD EPYC).", "a reference gas, relaxed in RPBE in VASP, with its vibrations, 3 runs (2 to 4 atoms): 90 to 210 s each on 16 vCPUs (AMD EPYC).", "a reference gas, relaxed in r²SCAN+rVV10 in VASP, with its vibrations, 3 runs (2 to 4 atoms): 550 to 1,448 s each on 16 vCPUs (AMD EPYC).", "single points in r²SCAN and r²SCAN+rVV10 in VASP, with Bader charges by critic2, and r²SCAN's levels on the fine mesh, 8 runs (127 to 129 atoms): 2,757 to 24,173 s each on 32 vCPUs (AMD EPYC, Intel Xeon).", "a PBEsol single point in VASP, on the coarse mesh, 8 runs (127 to 129 atoms): 506 to 1,196 s each on 16 vCPUs (AMD EPYC, Intel Xeon).", "a RPBE single point in VASP, on the coarse mesh, 8 runs (127 to 129 atoms): 884 to 1,433 s each on 16 vCPUs (AMD EPYC, Intel Xeon).", "a search for forms and paths with the learned potential PET-OMat-S 1.0, which only proposes structures (129 atoms): 598 s on 8 vCPUs (Intel Xeon).", "a search for forms and paths with the learned potential PET-MAD-S 1.6, which only proposes structures (129 atoms): 1,420 s on 8 vCPUs (Intel Xeon).", "the choice of the next runs, with any further paths from the learned potential PET-OMat-S 1.0, 6 runs: 1 to 84 s each on 4 vCPUs (AMD EPYC, Intel Xeon).", "a r²SCAN single point in VASP, to screen a proposed structure, 29 runs (127 to 129 atoms): 755 to 2,610 s each on 16 vCPUs (AMD EPYC, Intel Xeon).", "a r²SCAN relaxation in VASP, with the guest's force constants, 4 runs (128 to 129 atoms): 2,439 to 6,940 s each on 32 vCPUs (AMD EPYC, Intel Xeon).", "a r²SCAN search for a saddle in VASP, with the guest's force constants and a descent to its ends, 3 runs (129 atoms): 3,383 to 16,328 s each on 32 vCPUs (AMD EPYC, Intel Xeon).", "PBEsol single points in VASP, with and without spin, 4 runs (128 to 129 atoms): 1,224 to 2,933 s each on 16 vCPUs (AMD EPYC, Intel Xeon).", "a search for single sites' forms with the learned potential PET-MAD-S 1.6, which only proposes structures, 2 runs (127 atoms): 418 to 723 s each on 4 vCPUs (AMD EPYC).", "a search for single sites' forms with the learned potential PET-OMat-S 1.0, which only proposes structures, 2 runs (127 atoms): 180 to 318 s each on 4 vCPUs (AMD EPYC).", "a r²SCAN relaxation in VASP, 2 runs (127 atoms): 1,200 to 1,360 s each on 32 vCPUs (AMD EPYC).", "a search for the guest's forms at a vacancy with the learned potential PET-OMat-S 1.0, which only proposes structures, 4 runs (128 atoms): 129 to 437 s each on 8 vCPUs (AMD EPYC).", "a search for the guest's forms at a vacancy with the learned potential PET-MAD-S 1.6, which only proposes structures, 2 runs (128 atoms): 242 to 243 s each on 8 vCPUs (AMD EPYC, Intel Xeon)."]}